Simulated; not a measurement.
{"material": "Fd-3m YRh₂(110) on Ibam Ba₂ZnBi₂(011)", "family": "metals on semiconductors and insulators", "design": {"substrate": "Ba2ZnBi2", "film": "YRh2", "fit": 1}, "method": "One abrupt interface between two stoichiometric slabs in vacuum, at 0 K, with the film strained to the substrate. Indices are on the axes of each space group's standard setting. Each crystal was relaxed beforehand in r²SCAN+rVV10 in VASP. The learned potential PET-MAD ranked its faces and endings, and with D3 chose the arrangement, and but for magnetic metals and some other magnets set the film's thinning and inner displacements and each slab's far face, which DFT holds as they are. r²SCAN+rVV10 in our DFT code (PAW, 480 eV, dipole correction) relaxed up to 6 Å on each side of the interface, and the same atoms of each slab alone, for up to three pairs of endings. The values are those of the pair with the highest work of separation less the cost of its two cuts, which is the potential's less what the bare slabs gain in DFT. Band edges are those of the unstrained bulk crystals in HSE06, plus any spin–orbit shift from r²SCAN in VASP, lined up by the atoms' potentials in each slab's middle, and followed to the interface along any field there.", "check_against_measurements": {"summary": "The barriers were compared with published measurements on 249 pairs, whatever face was measured and with a pair's two barriers related by its measured gap, and were 0.45 eV off for electrons and 0.53 for holes (root mean square), with the largest misses on wide gaps. Their differences between two substrates under one metal beat predicting none, though for electrons only narrowly without the gaps of over 5 eV, but those between two metals on one substrate didn't: they were 0.44 eV off against 0.38, though 70% of those measured at 0.2 eV or more had the right sign. The works were compared with those of 62 pairs, mostly from liquid drops on ceramics or glass and then raised by 28% (the median by which the solid metals' calculated surface energies exceed their liquids' measured surface tensions), and were 0.76 J/m² too high on average, most of all on nitrides, SiC and diamond, and their differences were worse than predicting none (1.04 against 0.54 J/m²). The dipole is unchecked. Where two metals' barriers were calculated to differ by 0.65 eV or more, the measured difference was typically a third of that, so a ranking of metals is the calculation's, and may not hold in real contacts. The 25 electron barriers that were calculated at 0.6 eV or less, with 1.5 eV or more for holes, were 0.5 eV too low on average. About a fifth of the library was added after this comparison: most of its magnets, ordered alloys and semimetals, every crystal of over 24 atoms, and those with Pr, Nd or a noble gas. Eleven electron barriers with those metals, seven of them Cr's, were then 0.77 eV off, or 0.43 without Cr on BN, which was 2.2 eV too low. Three more were stopped unfinished.", "properties": {"electron barrier": {"bar": "missed, with an error in a change of substrate of 0.63 eV, against a bar of 0.40 and 1.31 for predicting no change", "least_change_taken_as_resolved": "0.65 eV"}, "hole barrier": {"bar": "missed, with an error in a change of substrate of 0.80 eV, against a bar of 0.40 and 1.71 for predicting no change", "least_change_taken_as_resolved": "0.8 eV"}}, "failed": {"a barrier's change between two metals on one substrate": "an error of 0.44 eV, against a bar of 0.40 and 0.38 for predicting no change", "work of separation": "an error in a change of 1.04 J/m², against a bar of 0.45 and 0.54 for predicting no change"}}, "known_limit": "Against measurements of liquid metals on crystals with a gap, this method's works of separation did worse than predicting no change. They are those of ideal, clean faces, and can be many times the measured ones, above all on diamond, SiC and nitrides. Our DFT code often warns that a k-mesh, which is shifted off Γ, lacks the crystal's symmetry. For 107 bulk crystals with that warning, the HSE06 gaps were within 0.1 eV of VASP's. Its effect on the slabs is untested.", "warnings": ["Spin–orbit coupling may close or invert Ba₂ZnBi₂'s gap, which these edges don't allow for, so they may be out by a few tenths of an eV.", "Nothing tests how far the two crystals would react in time, or whether this interface could be grown. Other faces, endings or oxygen contents can give very different values."], "caution": "Some of these results are doubtful; see the notes after them.", "substrate": {"formula": "Ba2ZnBi2", "space_group": "Ibam", "lattice_lengths_A": [7.304, 14.387, 7.094], "face": "(011)", "cells_in_the_ending": 1, "outer_planes_before_relaxing": "BaBi, Zn at 0.9 Å, BaBi at 1.7 Å", "on_the_relaxed_bare_face": "each element's outermost atom lies at a depth of 0.0 Å for Bi, 0.3 Å for Ba and 0.5 Å for Zn", "hse06_gap_eV": 0.03, "r2scan_rvv10_gap_without_spin_orbit_coupling_eV": 0.37, "spin_orbit_coupling_included": true, "bare_ionisation_energy_eV": 3.09, "bare_electron_affinity_eV": 3.05}, "film": {"formula": "YRh2", "space_group": "Fd-3m", "lattice_lengths_A": [7.482, 7.482, 7.482], "face": "(110)", "cells_in_the_ending": 1, "outer_planes_before_relaxing": "Rh₂, Y₂Rh₂ at 1.3 Å, Rh₂ at 2.6 Å", "on_the_relaxed_bare_face": "each element's outermost atom lies at a depth of 0.0 Å for Rh and 1.0 Å for Y", "note": "The lattice lengths are the unstrained crystal's, and the bare levels the strained film's.", "bare_work_function_eV": 4.17}, "fit": "3 cells of YRh₂(110) on 2 of Ba₂ZnBi₂(011), with [001] along [100], in 117.2 Å² and 160 atoms; the film is strained by +1.1% and −2.4% in the plane and +1.0% along its normal", "values": {"electron_barrier_eV": 0.38, "hole_barrier_eV": -0.35, "work_of_separation_J_per_m2": 1.99, "shortest_distance_across_A": 2.5, "interface_dipole_eV": 0.74}, "standard_errors": {"electron_barrier_eV": 0.35, "hole_barrier_eV": 0.35, "interface_dipole_eV": 0.35}, "definitions": {"electron_barrier_eV": "The substrate's conduction edge less the Fermi level.", "hole_barrier_eV": "The Fermi level less the substrate's valence edge.", "work_of_separation_J_per_m2": "The energy to part the interface into two relaxed slabs, with the film still strained.", "shortest_distance_across_A": "The shortest distance between an atom of the substrate and one of the film.", "interface_dipole_eV": "How far joining raises the film's levels against the substrate's, from where a common vacuum level puts them.", "standard_errors": "Rough allowances for tied endings, a field in a slab, charge in r²SCAN's bands or a semimetal's gap on the k-mesh. They aren't statistical, and leave out the method's own error."}, "search": ["the learned potential PET-MAD, with D3's dispersion, relaxed 32 placings of 3 pairs of endings, and has a work of separation of 2.01 J/m² for this one", "Ba₂ZnBi₂ ends, before relaxing and in one cell of its face, in BaBi, Zn at 0.9 Å, BaBi at 1.7 Å", "YRh₂ ends, before relaxing and in one cell of its face, in Rh₂, Y₂Rh₂ at 1.3 Å, Rh₂ at 2.6 Å"], "other_endings": ["in the same DFT with YRh₂ ending in Rh, Y₂Rh₂ at 1.3 Å, Rh₂ at 2.6 Å (the cut goes through a plane of Rh₂, and leaves it partly filled, with Rh), which ranks 0.31 J/m² behind: electron barrier 0.22 eV, hole barrier −0.19 eV, dipole +0.74 eV and work of separation 1.66 J/m², with a bare work function of 4.02 eV for YRh₂ and Rh–Zn nearest across (its joined cell's furthest atom, of Zn, moved 1.83 Å; less sure, for a negative barrier, a rearranged joined cell and a rearranged bare slab)", "in the same DFT with YRh₂ ending in Y₂Rh₂, Rh₂ at 1.3 Å, Y₂Rh₂ at 2.6 Å, which ranks 0.43 J/m² behind: electron barrier 0.36 eV, hole barrier −0.33 eV, dipole +0.23 eV and work of separation 1.57 J/m², with a bare work function of 3.65 eV for YRh₂ and Rh–Zn nearest across (its joined cell's furthest atom, of Zn, moved 1.46 Å; less sure, for a negative barrier, a rearranged joined cell and a rearranged bare slab)"], "bonding": "shortest distance across 2.50 Å (Rh–Zn, the film's atom first); contacts within 1.17 times their covalent radii and 0.7 Å of both atoms' shortest: Rh–Zn 6.0 per nm² at 2.50–3.04 Å, Rh–Ba 7.7 per nm² at 2.56–3.55 Å, Rh–Bi 8.5 per nm² at 2.78–3.16 Å, Y–Zn 2.6 per nm² at 2.96–3.04 Å, Y–Bi 4.3 per nm² at 3.28–3.49 Å", "structure": {"cell_A": [[7.304, 0.0, 0.0], [0.0, 16.041, 0.0], [0.0, 0.0, 48.0]], "symbols": "Bi Ba Zn Ba Bi Bi Ba Zn Ba Bi Bi Ba Zn Ba Bi Bi Ba Zn Ba Bi Bi Ba Zn Ba Bi Bi Ba Zn Ba Bi Bi Ba Zn Ba Bi Bi Ba Zn Ba Bi Bi Ba Zn Ba Bi Bi Ba Zn Ba Bi Bi Ba Zn Ba Bi Bi Ba Zn Ba Bi Bi Ba Zn Ba Bi Bi Ba Zn Ba Bi Y Y Rh Rh Rh Rh Y Y Rh Rh Rh Rh Y Y Rh Rh Rh Rh Y Y Rh Rh Rh Rh Y Y Rh Rh Rh Rh Y Y Rh Rh Rh Rh Y Y Rh Rh Rh Rh Y Y Rh Rh Rh Rh Y Y Rh Rh Rh Rh Y Y Rh Rh Rh Rh Y Y Rh Rh Rh Rh Y Y Rh Rh Rh Rh Y Y Rh Rh Rh Rh Y Y Rh Rh Rh Rh Y Y Rh Rh Rh Rh", "substrate_atoms": 70, "positions_from_the_learned_potential_A": [[5.77, 3.57, 6.93], [2.05, 3.3, 7.23], [6.79, 5.76, 7.94], [5.77, 0.45, 8.66], [2.15, 0.1, 8.79], [1.48, 5.23, 10.13], [5.04, 4.83, 10.43], [7.27, 7.41, 11.09], [1.51, 1.92, 11.85], [5.18, 1.63, 11.99], [5.78, 6.74, 13.42], [2.14, 6.45, 13.57], [3.65, 0.96, 14.3], [5.79, 3.49, 15.03], [2.12, 3.2, 15.17], [5.18, 0.29, 16.61], [5.16, 8.02, 16.75], [3.65, 2.53, 17.48], [1.51, 5.06, 18.21], [5.18, 4.77, 18.35], [2.12, 1.86, 19.79], [5.79, 1.57, 19.93], [3.65, 4.1, 20.66], [5.79, 6.63, 21.39], [2.12, 6.34, 21.53], [5.1, 3.46, 23.02], [1.43, 3.22, 23.15], [3.76, 5.69, 24.01], [5.09, 0.24, 24.62], [5.14, 8.08, 24.35], [2.18, 5.0, 26.34], [5.86, 5.72, 26.78], [1.89, 6.65, 28.41], [1.51, 1.73, 27.54], [5.04, 2.51, 27.51], [2.12, 11.59, 6.93], [5.7, 11.32, 7.23], [3.14, 13.78, 7.94], [2.12, 8.47, 8.66], [5.8, 8.12, 8.79], [5.13, 13.25, 10.13], [1.38, 12.85, 10.43], [3.62, 15.43, 11.09], [5.16, 9.94, 11.85], [1.53, 9.65, 11.99], [2.12, 14.76, 13.42], [5.79, 14.47, 13.57], [0.0, 8.98, 14.3], [2.14, 11.51, 15.03], [5.78, 11.22, 15.17], [1.53, 8.31, 16.61], [1.51, 16.04, 16.75], [0.0, 10.55, 17.48], [5.16, 13.08, 18.21], [1.53, 12.79, 18.35], [5.78, 9.88, 19.79], [2.14, 9.59, 19.93], [0.0, 12.12, 20.66], [2.14, 14.65, 21.39], [5.78, 14.36, 21.53], [1.39, 11.46, 23.16], [5.04, 11.27, 23.06], [0.14, 13.79, 23.73], [1.46, 8.18, 24.58], [1.42, 15.94, 24.65], [4.93, 13.22, 27.34], [1.25, 13.32, 27.22], [4.97, 15.87, 27.97], [4.52, 9.8, 27.16], [0.65, 9.46, 28.04], [6.03, 3.9, 41.07], [3.94, 6.58, 41.07], [1.33, 7.91, 41.02], [1.33, 5.24, 41.02], [6.77, 6.57, 39.93], [3.2, 3.9, 39.93], [2.22, 6.58, 38.46], [0.44, 3.9, 38.45], [4.99, 5.24, 38.55], [4.98, 7.91, 38.55], [3.16, 3.9, 37.24], [6.81, 6.58, 37.24], [5.89, 3.91, 35.86], [4.07, 6.58, 35.86], [1.33, 7.92, 35.86], [1.33, 5.24, 35.86], [6.81, 6.58, 34.53], [3.15, 3.91, 34.53], [2.25, 6.56, 33.18], [0.41, 3.9, 33.16], [4.98, 5.23, 33.19], [4.97, 7.91, 33.2], [3.21, 3.94, 31.76], [6.79, 6.55, 31.86], [6.03, 3.91, 30.34], [4.06, 6.53, 30.49], [1.36, 7.88, 30.68], [1.3, 5.24, 30.48], [6.68, 6.94, 29.18], [3.24, 4.08, 29.07], [6.03, 9.25, 41.07], [3.94, 11.92, 41.07], [1.33, 13.26, 41.02], [1.33, 10.59, 41.02], [6.77, 11.92, 39.93], [3.2, 9.25, 39.93], [2.22, 11.93, 38.46], [0.44, 9.25, 38.45], [4.99, 10.58, 38.55], [4.98, 13.26, 38.55], [3.16, 9.25, 37.24], [6.81, 11.92, 37.24], [5.89, 9.25, 35.86], [4.07, 11.93, 35.86], [1.33, 13.26, 35.86], [1.33, 10.59, 35.86], [6.81, 11.93, 34.53], [3.15, 9.25, 34.53], [2.25, 11.95, 33.18], [0.44, 9.25, 33.23], [4.98, 10.6, 33.21], [4.98, 13.25, 33.15], [3.15, 9.3, 31.88], [6.81, 11.88, 31.86], [5.92, 9.29, 30.62], [3.89, 11.91, 30.36], [1.3, 13.25, 30.57], [1.3, 10.58, 30.45], [6.58, 11.83, 29.2], [3.22, 9.03, 29.22], [6.03, 14.6, 41.07], [3.94, 1.23, 41.07], [1.33, 2.56, 41.02], [1.33, 15.93, 41.02], [6.77, 1.23, 39.93], [3.2, 14.6, 39.93], [2.22, 1.23, 38.46], [0.44, 14.6, 38.45], [4.99, 15.93, 38.55], [4.98, 2.56, 38.55], [3.16, 14.6, 37.24], [6.81, 1.23, 37.24], [5.89, 14.6, 35.86], [4.07, 1.23, 35.86], [1.33, 2.57, 35.86], [1.33, 15.94, 35.86], [6.81, 1.23, 34.53], [3.15, 14.6, 34.53], [2.25, 1.24, 33.2], [0.41, 14.6, 33.19], [4.98, 15.93, 33.16], [4.98, 2.57, 33.14], [3.14, 14.58, 31.88], [6.87, 1.23, 31.93], [5.98, 14.52, 30.45], [3.97, 1.27, 30.49], [1.33, 2.58, 30.59], [1.33, 15.91, 30.52], [6.59, 1.14, 29.38], [3.28, 14.6, 29.27]], "relaxed_positions_A": [[5.77, 3.57, 6.93], [2.05, 3.3, 7.23], [6.79, 5.76, 7.94], [5.77, 0.45, 8.66], [2.15, 0.1, 8.79], [1.48, 5.23, 10.13], [5.04, 4.83, 10.43], [7.27, 7.41, 11.09], [1.51, 1.92, 11.85], [5.18, 1.63, 11.99], [5.78, 6.74, 13.42], [2.14, 6.45, 13.57], [3.65, 0.96, 14.3], [5.79, 3.49, 15.03], [2.12, 3.2, 15.17], [5.18, 0.29, 16.61], [5.16, 8.02, 16.75], [3.65, 2.53, 17.48], [1.51, 5.06, 18.21], [5.18, 4.77, 18.35], [2.12, 1.86, 19.79], [5.79, 1.57, 19.93], [3.65, 4.1, 20.66], [5.79, 6.63, 21.39], [2.12, 6.34, 21.53], [5.11, 3.44, 23.02], [1.46, 3.21, 23.13], [3.75, 5.7, 23.97], [5.11, 0.2, 24.6], [5.18, 8.09, 24.35], [2.22, 5.01, 26.32], [5.85, 5.68, 26.75], [1.81, 6.67, 28.38], [1.49, 1.73, 27.52], [5.01, 2.46, 27.48], [2.12, 11.59, 6.93], [5.7, 11.32, 7.23], [3.14, 13.78, 7.94], [2.12, 8.47, 8.66], [5.8, 8.12, 8.79], [5.13, 13.25, 10.13], [1.38, 12.85, 10.43], [3.62, 15.43, 11.09], [5.16, 9.94, 11.85], [1.53, 9.65, 11.99], [2.12, 14.76, 13.42], [5.79, 14.47, 13.57], [0.0, 8.98, 14.3], [2.14, 11.51, 15.03], [5.78, 11.22, 15.17], [1.53, 8.31, 16.61], [1.51, 16.04, 16.75], [0.0, 10.55, 17.48], [5.16, 13.08, 18.21], [1.53, 12.79, 18.35], [5.78, 9.88, 19.79], [2.14, 9.59, 19.93], [0.0, 12.12, 20.66], [2.14, 14.65, 21.39], [5.78, 14.36, 21.53], [1.4, 11.44, 23.12], [5.08, 11.26, 23.04], [0.15, 13.78, 23.72], [1.48, 8.17, 24.58], [1.43, 15.94, 24.63], [4.95, 13.2, 27.36], [1.28, 13.29, 27.16], [4.94, 15.87, 27.99], [4.5, 9.77, 27.17], [0.65, 9.48, 28.03], [6.03, 3.9, 41.07], [3.94, 6.58, 41.07], [1.33, 7.91, 41.02], [1.33, 5.24, 41.02], [6.77, 6.57, 39.94], [3.2, 3.9, 39.93], [2.22, 6.58, 38.46], [0.44, 3.9, 38.46], [4.99, 5.24, 38.56], [4.98, 7.91, 38.56], [3.16, 3.9, 37.24], [6.81, 6.58, 37.24], [5.89, 3.91, 35.87], [4.07, 6.58, 35.87], [1.33, 7.92, 35.87], [1.33, 5.24, 35.87], [6.81, 6.58, 34.53], [3.15, 3.91, 34.53], [2.25, 6.55, 33.17], [0.4, 3.9, 33.14], [4.99, 5.23, 33.21], [4.97, 7.91, 33.22], [3.19, 3.93, 31.83], [6.78, 6.55, 31.89], [6.02, 3.91, 30.31], [4.02, 6.51, 30.46], [1.33, 7.89, 30.65], [1.28, 5.23, 30.49], [6.64, 6.88, 29.24], [3.21, 4.07, 29.11], [6.03, 9.25, 41.07], [3.94, 11.92, 41.07], [1.33, 13.26, 41.02], [1.33, 10.59, 41.02], [6.77, 11.92, 39.94], [3.2, 9.25, 39.93], [2.22, 11.93, 38.46], [0.44, 9.25, 38.46], [4.99, 10.58, 38.56], [4.98, 13.26, 38.56], [3.16, 9.25, 37.24], [6.81, 11.92, 37.24], [5.89, 9.25, 35.87], [4.07, 11.93, 35.87], [1.33, 13.26, 35.87], [1.33, 10.59, 35.87], [6.81, 11.93, 34.53], [3.15, 9.25, 34.53], [2.27, 11.95, 33.18], [0.44, 9.26, 33.22], [4.97, 10.6, 33.22], [4.99, 13.26, 33.16], [3.16, 9.28, 31.9], [6.82, 11.9, 31.92], [5.92, 9.27, 30.59], [3.91, 11.91, 30.34], [1.3, 13.26, 30.61], [1.29, 10.56, 30.5], [6.6, 11.83, 29.25], [3.21, 9.05, 29.25], [6.03, 14.6, 41.07], [3.94, 1.23, 41.07], [1.33, 2.56, 41.02], [1.33, 15.93, 41.02], [6.77, 1.23, 39.94], [3.2, 14.59, 39.93], [2.22, 1.23, 38.46], [0.44, 14.6, 38.46], [4.99, 15.93, 38.56], [4.98, 2.56, 38.56], [3.16, 14.6, 37.24], [6.81, 1.23, 37.24], [5.89, 14.6, 35.87], [4.07, 1.23, 35.87], [1.33, 2.57, 35.87], [1.33, 15.94, 35.87], [6.81, 1.23, 34.53], [3.15, 14.6, 34.53], [2.25, 1.24, 33.2], [0.4, 14.6, 33.18], [4.98, 15.93, 33.2], [4.97, 2.56, 33.17], [3.13, 14.59, 31.92], [6.84, 1.22, 31.96], [5.99, 14.53, 30.42], [3.97, 1.26, 30.48], [1.34, 2.56, 30.62], [1.33, 15.92, 30.55], [6.58, 1.16, 29.41], [3.27, 14.56, 29.3]], "largest_force_eV_per_A": 0.042}, "notes_on_the_results": {"warnings": ["A negative barrier's size isn't reliable, since the edges were corrected after the charge had settled, and the k-mesh misses the band's extremum. It means that there is little or no barrier, and that the other is about the gap.", "The joined cell has rearranged, moving an atom of Zn in Ba₂ZnBi₂ by 2.6 Å, and another search could end elsewhere.", "The crystals have begun to react or mix, and the values include that. These atoms have lost at least half of their shortest bonds to their own crystal, and are bonded to the other: 1 Bi of Ba₂ZnBi₂ (from Zn to Rh).", "Alone, the slab of Ba₂ZnBi₂ has rearranged, moving an atom of Zn by 1.7 Å. Its bare levels are that slab's, and the work is measured against it."]}, "run_times": ["structure search with the learned potential PET-MAD and D3 (160 atoms): 286 s on 16 vCPUs (AMD EPYC).", "r²SCAN+rVV10 potentials and edges of a bulk crystal in our DFT code (10 atoms): 13 s on 16 vCPUs (AMD EPYC).", "HSE06 band edges of a bulk crystal in our DFT code (10 atoms): 21 s on 16 vCPUs (AMD EPYC).", "r²SCAN+rVV10 relaxation of a slab in our DFT code, 7 runs (70 to 160 atoms): 94 to 1,453 s each on 16 vCPUs (AMD EPYC, Intel Xeon).", "r²SCAN+rVV10 single point of a slab in our DFT code, 3 runs (160 atoms): 247 to 491 s each on 60 vCPUs (AMD EPYC, Intel Xeon).", "r²SCAN+rVV10 single point of a slab in our DFT code, 4 runs (70 to 90 atoms): 139 to 279 s each on 16 vCPUs (Intel Xeon)."]}